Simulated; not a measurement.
{"series": "On bare rutile SnO₂(110), a reagent hands one Cl to one Sn atom, while the rest of it bonds to an O atom", "what_changes": "the reagent", "about": "These values are gathered from the members' own records, and the series may have further members that aren't given here. A pair of members is compared in the methods that have both. The methods disagree on it if two put it in opposite orders, each by more than any stated margin, and it's otherwise too close to tell if one is within that margin. Signs are counted likewise. A percentage is null where the mean size is within the margin. Agreement between methods doesn't show that they're right.", "quantities": [{"quantity": "the barrier from the lowest earlier minimum on the surface to the saddle, in eV", "methods_and_checks": ["A model of a step in thermal atomic layer etching. Materials and reagents are varied systematically, so this pair needn't be a known or workable etch. A star marks what is bound to the surface. Each gas is the one written molecule, though some would condense or form dimers, as those of Al and Ga do strongly. Plane-wave PAW DFT on slabs in the DFT code, with no zero-point terms. A learned potential proposed the structures, r²SCAN+rVV10 converged them, and any other method is a single point on those. This sort of step hasn't been checked against measurements on surfaces. RPBE has no dispersion term, so can put a state that dispersion binds, as it does a large adsorbed molecule, far too high. The methods' agreement is therefore also counted without it. A search with twice the effort and another seed led DFT to a highest saddle or a product over 0.1 eV lower in 8 of 28 repeated cases (by up to 1.19 eV), and to another sort of outcome in 3. On bare oxides alone, it found a lower one in 4 of 7. Products in which the halogen has also taken the site of one of the surface's O weren't sought, so the series leave out the few that turned up. "], "members": [{"member": "CCl₄", "note": "O* + CCl₄ → O–CCl₃* + Cl*. C goes to a bridging O that isn't bonded to that Sn atom. On its way CCl₃ is held as a cation, with a Bader charge of +0.8. Other bonds have also changed by the path's end. Its path's highest saddle is another motion's."}, {"member": "COCl₂", "note": "O* + COCl₂ → O–COCl* + Cl*. C goes to a bridging O that isn't bonded to that Sn atom. Its own record lists a doubt.", "r²SCAN+rVV10": 0.16, "HSE06-D3(BJ)": 0.24, "rev-vdW-DF2": 0.18, "RPBE": 0.39}, {"member": "NbCl₅", "note": "O* + NbCl₅ → O–NbCl₄* + Cl*. Nb goes to a bridging O that isn't bonded to that Sn atom. A path with no barrier was found."}, {"member": "PCl₃", "note": "O* + PCl₃ → O–PCl₂* + Cl*. P goes to a bridging O that isn't bonded to that Sn atom. Another pose relaxed to a reacted state, so there may be an easier way. Its own record lists a doubt.", "r²SCAN+rVV10": 0.06, "HSE06-D3(BJ)": 0.11, "rev-vdW-DF2": 0.01, "RPBE": 0.13}, {"member": "SOCl₂", "note": "O* + SOCl₂ → O–SOCl* + Cl*. S goes to a bridging O that isn't bonded to that Sn atom. Another pose relaxed to a reacted state, so there may be an easier way. Its own record lists a doubt.", "r²SCAN+rVV10": 0.04, "HSE06-D3(BJ)": 0.1, "rev-vdW-DF2": 0.03, "RPBE": 0.13, "ωB97M-V": 0.13}, {"member": "SO₂Cl₂", "note": "O* + SO₂Cl₂ → O–SO₂Cl* + Cl*. S goes to a bridging O that isn't bonded to that Sn atom. No path was converged up to one of its minima, so a higher saddle may lie there. Its own record lists a doubt. It counts from the gas bound at another site.", "r²SCAN+rVV10": 1.2, "HSE06-D3(BJ)": 1.38, "rev-vdW-DF2": 0.98, "RPBE": 0.96, "ωB97M-V": 1.63}], "agreement": {"margin": 0.03, "all methods but RPBE": {"on_each_member's_sign": {"agree": 2, "disagree": 0, "too_close_to_tell": 2}, "on_each_pair's_order": {"agree": 5, "disagree": 0, "too_close_to_tell": 1}}, "all methods": {"on_each_member's_sign": {"agree": 2, "disagree": 0, "too_close_to_tell": 2}, "on_each_pair's_order": {"agree": 5, "disagree": 0, "too_close_to_tell": 1}}, "HSE06-D3(BJ) against r²SCAN+rVV10": {"on_each_member's_sign": {"agree": 4, "disagree": 0}, "on_each_pair's_order": {"agree": 5, "disagree": 0, "too_close_to_tell": 1}, "mean_difference": 0.0925, "mean_absolute_difference_as_percent_of_the_mean_size": 25.3, "mean_absolute_difference_in_changes_between_members_as_percent_of_their_mean_size": 11.5}, "rev-vdW-DF2 against r²SCAN+rVV10": {"on_each_member's_sign": {"agree": 2, "disagree": 0, "too_close_to_tell": 2}, "on_each_pair's_order": {"agree": 5, "disagree": 0, "too_close_to_tell": 1}, "mean_difference": -0.065, "mean_absolute_difference_as_percent_of_the_mean_size": 20.5, "mean_absolute_difference_in_changes_between_members_as_percent_of_their_mean_size": 21.2}, "ωB97M-V against r²SCAN+rVV10": {"on_each_member's_sign": {"agree": 2, "disagree": 0}, "on_each_pair's_order": {"agree": 1, "disagree": 0}, "mean_difference": 0.26, "mean_absolute_difference_as_percent_of_the_mean_size": 41.9, "mean_absolute_difference_in_changes_between_members_as_percent_of_their_mean_size": 29.3}, "RPBE against r²SCAN+rVV10": {"on_each_member's_sign": {"agree": 4, "disagree": 0}, "on_each_pair's_order": {"agree": 5, "disagree": 0, "too_close_to_tell": 1}, "mean_difference": 0.0375, "mean_absolute_difference_as_percent_of_the_mean_size": 43.2, "mean_absolute_difference_in_changes_between_members_as_percent_of_their_mean_size": 39.9}}}, {"quantity": "the largest rise on the whole way from the reactants to the products, any desorption included, in eV", "methods_and_checks": ["A model of a step in thermal atomic layer etching. Materials and reagents are varied systematically, so this pair needn't be a known or workable etch. A star marks what is bound to the surface. Each gas is the one written molecule, though some would condense or form dimers, as those of Al and Ga do strongly. Plane-wave PAW DFT on slabs in the DFT code, with no zero-point terms. A learned potential proposed the structures, r²SCAN+rVV10 converged them, and any other method is a single point on those. This sort of step hasn't been checked against measurements on surfaces. RPBE has no dispersion term, so can put a state that dispersion binds, as it does a large adsorbed molecule, far too high. The methods' agreement is therefore also counted without it. A search with twice the effort and another seed led DFT to a highest saddle or a product over 0.1 eV lower in 8 of 28 repeated cases (by up to 1.19 eV), and to another sort of outcome in 3. On bare oxides alone, it found a lower one in 4 of 7. Products in which the halogen has also taken the site of one of the surface's O weren't sought, so the series leave out the few that turned up. "], "members": [{"member": "CCl₄", "note": "O* + CCl₄ → O–CCl₃* + Cl*. C goes to a bridging O that isn't bonded to that Sn atom. On its way CCl₃ is held as a cation, with a Bader charge of +0.8. Other bonds have also changed by the path's end. Its path's highest saddle is another motion's."}, {"member": "COCl₂", "note": "O* + COCl₂ → O–COCl* + Cl*. C goes to a bridging O that isn't bonded to that Sn atom. Its own record lists a doubt.", "r²SCAN+rVV10": 0.16, "HSE06-D3(BJ)": 0.24, "rev-vdW-DF2": 0.18, "RPBE": 0.39}, {"member": "NbCl₅", "note": "O* + NbCl₅ → O–NbCl₄* + Cl*. Nb goes to a bridging O that isn't bonded to that Sn atom. No saddle was found on its path. Its own record lists a doubt.", "r²SCAN+rVV10": 0.0}, {"member": "PCl₃", "note": "O* + PCl₃ → O–PCl₂* + Cl*. P goes to a bridging O that isn't bonded to that Sn atom. Another pose relaxed to a reacted state, so there may be an easier way. Its own record lists a doubt.", "r²SCAN+rVV10": 0.06, "HSE06-D3(BJ)": 0.11, "rev-vdW-DF2": 0.01, "RPBE": 0.29}, {"member": "SOCl₂", "note": "O* + SOCl₂ → O–SOCl* + Cl*. S goes to a bridging O that isn't bonded to that Sn atom. Another pose relaxed to a reacted state, so there may be an easier way. Its own record lists a doubt.", "r²SCAN+rVV10": 0.04, "HSE06-D3(BJ)": 0.1, "rev-vdW-DF2": 0.03, "RPBE": 0.13, "ωB97M-V": 0.13}, {"member": "SO₂Cl₂", "note": "O* + SO₂Cl₂ → O–SO₂Cl* + Cl*. S goes to a bridging O that isn't bonded to that Sn atom. No path was converged up to one of its minima, so a higher saddle may lie there. Its own record lists a doubt. It counts from the gas bound at another site.", "r²SCAN+rVV10": 1.2, "HSE06-D3(BJ)": 1.38, "rev-vdW-DF2": 0.98, "RPBE": 1.06, "ωB97M-V": 1.63}], "agreement": {"margin": 0.03, "all methods but RPBE": {"on_each_member's_sign": {"agree": 2, "disagree": 0, "too_close_to_tell": 2}, "on_each_pair's_order": {"agree": 5, "disagree": 0, "too_close_to_tell": 1}}, "all methods": {"on_each_member's_sign": {"agree": 2, "disagree": 0, "too_close_to_tell": 2}, "on_each_pair's_order": {"agree": 5, "disagree": 0, "too_close_to_tell": 1}}, "HSE06-D3(BJ) against r²SCAN+rVV10": {"on_each_member's_sign": {"agree": 4, "disagree": 0}, "on_each_pair's_order": {"agree": 5, "disagree": 0, "too_close_to_tell": 1}, "mean_difference": 0.0925, "mean_absolute_difference_as_percent_of_the_mean_size": 25.3, "mean_absolute_difference_in_changes_between_members_as_percent_of_their_mean_size": 11.5}, "rev-vdW-DF2 against r²SCAN+rVV10": {"on_each_member's_sign": {"agree": 2, "disagree": 0, "too_close_to_tell": 2}, "on_each_pair's_order": {"agree": 5, "disagree": 0, "too_close_to_tell": 1}, "mean_difference": -0.065, "mean_absolute_difference_as_percent_of_the_mean_size": 20.5, "mean_absolute_difference_in_changes_between_members_as_percent_of_their_mean_size": 21.2}, "ωB97M-V against r²SCAN+rVV10": {"on_each_member's_sign": {"agree": 2, "disagree": 0}, "on_each_pair's_order": {"agree": 1, "disagree": 0}, "mean_difference": 0.26, "mean_absolute_difference_as_percent_of_the_mean_size": 41.9, "mean_absolute_difference_in_changes_between_members_as_percent_of_their_mean_size": 29.3}, "RPBE against r²SCAN+rVV10": {"on_each_member's_sign": {"agree": 4, "disagree": 0}, "on_each_pair's_order": {"agree": 5, "disagree": 0, "too_close_to_tell": 1}, "mean_difference": 0.103, "mean_absolute_difference_as_percent_of_the_mean_size": 47.3, "mean_absolute_difference_in_changes_between_members_as_percent_of_their_mean_size": 34.9}}}, {"quantity": "the saddle's energy from the gas, in eV", "methods_and_checks": ["A model of a step in thermal atomic layer etching. Materials and reagents are varied systematically, so this pair needn't be a known or workable etch. A star marks what is bound to the surface. Each gas is the one written molecule, though some would condense or form dimers, as those of Al and Ga do strongly. Plane-wave PAW DFT on slabs in the DFT code, with no zero-point terms. A learned potential proposed the structures, r²SCAN+rVV10 converged them, and any other method is a single point on those. This sort of step hasn't been checked against measurements on surfaces. RPBE has no dispersion term, so can put a state that dispersion binds, as it does a large adsorbed molecule, far too high. The methods' agreement is therefore also counted without it. A search with twice the effort and another seed led DFT to a highest saddle or a product over 0.1 eV lower in 8 of 28 repeated cases (by up to 1.19 eV), and to another sort of outcome in 3. On bare oxides alone, it found a lower one in 4 of 7. Products in which the halogen has also taken the site of one of the surface's O weren't sought, so the series leave out the few that turned up. "], "members": [{"member": "CCl₄", "note": "O* + CCl₄ → O–CCl₃* + Cl*. C goes to a bridging O that isn't bonded to that Sn atom. On its way CCl₃ is held as a cation, with a Bader charge of +0.8. Other bonds have also changed by the path's end. Its path's highest saddle is another motion's."}, {"member": "COCl₂", "note": "O* + COCl₂ → O–COCl* + Cl*. C goes to a bridging O that isn't bonded to that Sn atom. Its own record lists a doubt.", "r²SCAN+rVV10": -0.91, "HSE06-D3(BJ)": -0.82, "rev-vdW-DF2": -0.63, "RPBE": 0.4}, {"member": "NbCl₅", "note": "O* + NbCl₅ → O–NbCl₄* + Cl*. Nb goes to a bridging O that isn't bonded to that Sn atom. A path with no barrier was found."}, {"member": "PCl₃", "note": "O* + PCl₃ → O–PCl₂* + Cl*. P goes to a bridging O that isn't bonded to that Sn atom. Another pose relaxed to a reacted state, so there may be an easier way. Its own record lists a doubt.", "r²SCAN+rVV10": -1.21, "HSE06-D3(BJ)": -1.19, "rev-vdW-DF2": -1.06, "RPBE": 0.29}, {"member": "SOCl₂", "note": "O* + SOCl₂ → O–SOCl* + Cl*. S goes to a bridging O that isn't bonded to that Sn atom. Another pose relaxed to a reacted state, so there may be an easier way. Its own record lists a doubt.", "r²SCAN+rVV10": -0.99, "HSE06-D3(BJ)": -0.91, "rev-vdW-DF2": -0.85, "RPBE": 0.13, "ωB97M-V": -0.89}, {"member": "SO₂Cl₂", "note": "O* + SO₂Cl₂ → O–SO₂Cl* + Cl*. S goes to a bridging O that isn't bonded to that Sn atom. No path was converged up to one of its minima, so a higher saddle may lie there. Its own record lists a doubt.", "r²SCAN+rVV10": -0.04, "HSE06-D3(BJ)": 0.11, "rev-vdW-DF2": 0.09, "RPBE": 1.06, "ωB97M-V": 0.2}], "agreement": {"margin": 0.03, "all methods but RPBE": {"on_each_member's_sign": {"agree": 3, "disagree": 1}, "on_each_pair's_order": {"agree": 6, "disagree": 0}}, "all methods": {"on_each_member's_sign": {"agree": 0, "disagree": 4}, "on_each_pair's_order": {"agree": 5, "disagree": 1}}, "HSE06-D3(BJ) against r²SCAN+rVV10": {"on_each_member's_sign": {"agree": 3, "disagree": 1}, "on_each_pair's_order": {"agree": 6, "disagree": 0}, "mean_difference": 0.085, "mean_absolute_difference_as_percent_of_the_mean_size": 10.8, "mean_absolute_difference_in_changes_between_members_as_percent_of_their_mean_size": 11.1}, "rev-vdW-DF2 against r²SCAN+rVV10": {"on_each_member's_sign": {"agree": 3, "disagree": 1}, "on_each_pair's_order": {"agree": 6, "disagree": 0}, "mean_difference": 0.175, "mean_absolute_difference_as_percent_of_the_mean_size": 22.2, "mean_absolute_difference_in_changes_between_members_as_percent_of_their_mean_size": 12.8}, "ωB97M-V against r²SCAN+rVV10": {"on_each_member's_sign": {"agree": 1, "disagree": 1}, "on_each_pair's_order": {"agree": 1, "disagree": 0}, "mean_difference": 0.17, "mean_absolute_difference_as_percent_of_the_mean_size": 33.0, "mean_absolute_difference_in_changes_between_members_as_percent_of_their_mean_size": 14.7}, "RPBE against r²SCAN+rVV10": {"on_each_member's_sign": {"agree": 0, "disagree": 4}, "on_each_pair's_order": {"agree": 5, "disagree": 1}, "mean_difference": 1.26, "mean_absolute_difference_as_percent_of_the_mean_size": 159.7, "mean_absolute_difference_in_changes_between_members_as_percent_of_their_mean_size": 38.7}}}, {"quantity": "the adsorption energy, in eV", "methods_and_checks": ["A model of a step in thermal atomic layer etching. Materials and reagents are varied systematically, so this pair needn't be a known or workable etch. A star marks what is bound to the surface. Each gas is the one written molecule, though some would condense or form dimers, as those of Al and Ga do strongly. Plane-wave PAW DFT on slabs in the DFT code, with no zero-point terms. A learned potential proposed the structures, r²SCAN+rVV10 converged them, and any other method is a single point on those. This sort of step hasn't been checked against measurements on surfaces. RPBE has no dispersion term, so can put a state that dispersion binds, as it does a large adsorbed molecule, far too high. The methods' agreement is therefore also counted without it. A search with twice the effort and another seed led DFT to a highest saddle or a product over 0.1 eV lower in 8 of 28 repeated cases (by up to 1.19 eV), and to another sort of outcome in 3. On bare oxides alone, it found a lower one in 4 of 7. Products in which the halogen has also taken the site of one of the surface's O weren't sought, so the series leave out the few that turned up. "], "members": [{"member": "CCl₄", "note": "O* + CCl₄ → O–CCl₃* + Cl*. Its own record lists a doubt.", "r²SCAN+rVV10": -0.94, "rev-vdW-DF2": -0.72, "RPBE": 0.36}, {"member": "COCl₂", "note": "O* + COCl₂ → O–COCl* + Cl*. The gas is bound as an adduct, by its C to the surface's O. Its own record lists a doubt.", "r²SCAN+rVV10": -1.25, "HSE06-D3(BJ)": -1.29, "rev-vdW-DF2": -0.9, "RPBE": 0.22}, {"member": "PCl₃", "note": "O* + PCl₃ → O–PCl₂* + Cl*. The gas is bound as an adduct, by its P to the surface's O. It has all but taken an O from the surface. HSE06-D3(BJ) is less sure here. Its own record lists a doubt.", "r²SCAN+rVV10": -2.02, "HSE06-D3(BJ)": -1.95, "rev-vdW-DF2": -2.31, "RPBE": -1.41}, {"member": "SOCl₂", "note": "O* + SOCl₂ → O–SOCl* + Cl*. Its own record lists a doubt.", "r²SCAN+rVV10": -1.03, "HSE06-D3(BJ)": -1.01, "rev-vdW-DF2": -0.87, "RPBE": 0.0, "ωB97M-V": -1.02}, {"member": "SO₂Cl₂", "note": "O* + SO₂Cl₂ → O–SO₂Cl* + Cl*. Its own record lists a doubt.", "r²SCAN+rVV10": -1.24, "HSE06-D3(BJ)": -1.27, "rev-vdW-DF2": -0.89, "RPBE": 0.1, "ωB97M-V": -1.43}]}, {"quantity": "the reaction energy, in eV", "methods_and_checks": ["A model of a step in thermal atomic layer etching. Materials and reagents are varied systematically, so this pair needn't be a known or workable etch. A star marks what is bound to the surface. Each gas is the one written molecule, though some would condense or form dimers, as those of Al and Ga do strongly. Plane-wave PAW DFT on slabs in the DFT code, with no zero-point terms. A learned potential proposed the structures, r²SCAN+rVV10 converged them, and any other method is a single point on those. This sort of step hasn't been checked against measurements on surfaces. RPBE has no dispersion term, so can put a state that dispersion binds, as it does a large adsorbed molecule, far too high. The methods' agreement is therefore also counted without it. A search with twice the effort and another seed led DFT to a highest saddle or a product over 0.1 eV lower in 8 of 28 repeated cases (by up to 1.19 eV), and to another sort of outcome in 3. On bare oxides alone, it found a lower one in 4 of 7. Products in which the halogen has also taken the site of one of the surface's O weren't sought, so the series leave out the few that turned up. "], "members": [{"member": "CCl₄", "note": "O* + CCl₄ → O–CCl₃* + Cl*. It's to the lowest product that was found, and not the path's own. Its own record lists a doubt.", "r²SCAN+rVV10": -2.59, "HSE06-D3(BJ)": -2.7, "rev-vdW-DF2": -2.15, "RPBE": -1.0}, {"member": "COCl₂", "note": "O* + COCl₂ → O–COCl* + Cl*. It's to the lowest product that was found, and not the path's own. Its own record lists a doubt.", "r²SCAN+rVV10": -3.05, "HSE06-D3(BJ)": -3.12, "rev-vdW-DF2": -2.52, "RPBE": -1.52}, {"member": "NbCl₅", "note": "O* + NbCl₅ → O–NbCl₄* + Cl*. It's to the lowest product that was found, and not the path's own. Its own record lists a doubt. r²SCAN+rVV10 chose that product, and in RPBE the path's own is lower. ", "r²SCAN+rVV10": -3.57, "HSE06-D3(BJ)": -3.82, "rev-vdW-DF2": -2.89, "ωB97M-V": -3.86}, {"member": "PCl₃", "note": "O* + PCl₃ → O–PCl₂* + Cl*. It's to the lowest product that was found, and not the path's own. Its own record lists a doubt.", "r²SCAN+rVV10": -3.01, "HSE06-D3(BJ)": -3.12, "rev-vdW-DF2": -2.54, "RPBE": -1.25}, {"member": "SOCl₂", "note": "O* + SOCl₂ → O–SOCl* + Cl*. Its own record lists a doubt.", "r²SCAN+rVV10": -2.92, "HSE06-D3(BJ)": -3.08, "rev-vdW-DF2": -2.34, "RPBE": -1.16, "ωB97M-V": -3.25}, {"member": "SO₂Cl₂", "note": "O* + SO₂Cl₂ → O–SO₂Cl* + Cl*. It's to the lowest product that was found, and not the path's own. Its own record lists a doubt.", "r²SCAN+rVV10": -3.05, "HSE06-D3(BJ)": -3.23, "rev-vdW-DF2": -2.42, "RPBE": -1.23, "ωB97M-V": -3.35}]}]}